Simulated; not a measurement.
{"property": "nucleation of a metal on a surface: a small cluster, flat against heaped", "metal": "Bi", "atoms": 6, "substrate": "bare β-Si₃N₄(0001)", "series": ["Bi clusters on bare β-Si₃N₄(0001), by the number of atoms", "Clusters of 6 atoms on bare β-Si₃N₄(0001), by the metal", "Clusters of 6 Bi atoms, by the substrate"], "slab": "The slab was cut from the bulk crystal, with five atomic planes. Its lowest layers are held at the bulk's places, and their cut bonds are capped with H. Its top was annealed with the learned potential PET-MAD-S 1.6, and r²SCAN+rVV10 then chose among several forms. Its cell has 123 atoms. This is the cleaved face, whose threefold Si and twofold N atoms have states in the gap. The crystal's own narrow channels run straight through the slab, to its held back. So a structure in which the slab's atoms have moved far can count some of that gain as binding.", "method": "Plane-wave PAW DFT, with a dipole correction, a 2×2 k-mesh and 0.03 eV of Gaussian smearing, from which the energies are extrapolated to none. r²SCAN+rVV10 (cutoff 510 eV) chose the structures. PBEsol (510 eV) and rev-vdW-DF2 (510 eV) relaxed those again wherever they give a value, with no wider search. All are on r²SCAN+rVV10's lattice. HSE06+D3(BJ) (510 eV) gives single points on r²SCAN+rVV10's structures. In the DFT code each final energy had a search for lower electronic states with collinear spins, which doesn't try every magnetic order. There is no spin–orbit, zero-point or thermal term, and no vibrations were calculated. The free atom is in each method's lowest state, which needn't be the real atom's.", "search": "The learned potentials PET-MAD-S v1.6.0 and PET-OMat-S v1.0.0 (with D3) and a third one relaxed 530 random, grown and altered starts, and any that split or came within 4.3 Å of its periodic image was dropped. r²SCAN+rVV10 at 450 eV on a 1×1 k-mesh shifted off Γ began to relax 19 of their low structures, and went on with 3, of which 2 had the full settings. A potential also chose some of the relaxations' steps, but every structure here ends on DFT's own forces (at most 0.06 eV/Å, or 0.08 in the other relaxed methods).", "definitions": "A cluster is heaped if an atom sits on top of others, or stands over 1.2 Å above one and clearly further from the slab, so an upright one counts. Any other is called flat, and can be tilted, puckered or even three-dimensional. Either may be a saddle. One under which a bond of the slab has parted counts apart, as reacted. Reactions, alloying and defects weren't searched for. But for their difference, the energies are of the lower of flat and heaped, and a positive binding is a gain.", "known_errors": "This method missed our own marks against measurements. In r²SCAN+rVV10, dimers' binding on metals had a median error of 47% (0.09 eV; always guessing the measured median gives 34%), too strong in 6 of 14, with the right sign in 10 of 11 changes over 0.1 eV. Lone atoms' binding, nearly all on metals, had a median error of 26% (0.53 eV; always guessing the measured median gives 15%), too strong in 21 of 26, with the right sign in 48 of 62 changes over 0.1 eV. Whether the flat cluster of six is the lower gave the observed wetting in 50 of 59 pairs, and wrongly said 'wets' in 9 and 'does not wet' in 0, while guessing that metals alone are wetted gets 50. No nitride, silica or passivated face was among these. A search of twice the effort from another seed, on 25 random pairs of this sort, ended over 0.1 eV lower for 8 of 129 structures and as much higher for 1 (by at most 1.2 eV, or 11% of that one's binding against free atoms). It found 6 forms that the first hadn't, and missed 3. With a denser mesh (and a metal one layer thicker) or a wider sheet, the binding per atom of 12 clusters of four against free atoms moved by at most 0.09 eV (2%). Heaped less flat moved by at most 0.11 eV (10% of its mean size), but for one case whose new search missed the lowest heap, by 2.0 eV.", "doubts": ["Some of these results are doubtful; see the notes after them."], "energies_eV": {"heaped less flat, for the whole cluster (positive if flat is lower)": {"r²SCAN+rVV10": 1.66, "PBEsol": 1.58, "rev-vdW-DF2": 1.54, "HSE06+D3(BJ)": 1.81}, "binding per atom, against lone adatoms": {"r²SCAN+rVV10": 0.77, "PBEsol": 0.82, "rev-vdW-DF2": 0.75, "HSE06+D3(BJ)": 0.91}, "binding of the last atom, against a lone adatom": {"r²SCAN+rVV10": 1.4, "PBEsol": 1.52, "rev-vdW-DF2": 1.4}, "binding per atom, against free atoms": {"r²SCAN+rVV10": 3.6, "PBEsol": 3.9, "rev-vdW-DF2": 3.8, "HSE06+D3(BJ)": 3.95}, "binding against two clusters, of 4 and 2 atoms": {"r²SCAN+rVV10": 0.42, "PBEsol": 0.4, "rev-vdW-DF2": 0.36, "HSE06+D3(BJ)": 0.59}, "binding against two clusters, of 3 and 3 atoms": {"r²SCAN+rVV10": 0.13, "PBEsol": 0.29, "rev-vdW-DF2": 0.25}}, "agreement_on_the_sign": {"heaped less flat, for the whole cluster (positive if flat is lower)": "all 4 methods agree", "binding per atom, against lone adatoms": "all 4 methods agree"}, "structures_in_r²SCAN+rVV10": {"surface_cell_ang": [[13.16, 0.0], [-6.58, 11.4]], "flat": {"shape": "planar", "raised_atoms": 0, "distances_between_neighbours_ang": [3.16, 3.18, 3.21, 3.76, 3.86, 3.89], "each_atom's_nearest_in_the_slab_ang": ["N 2.22", "N 2.20", "N 2.22", "N 2.21", "N 2.18", "N 2.22"], "heights_over_the_clean_slab's_highest_atom_but_H_ang": [1.56, 1.5, 1.57, 1.53, 1.51, 1.54], "largest_move_of_a_slab_atom_but_H_ang": 0.42, "bader_charge_e": 2.63, "atoms'_Hirshfeld_moments_muB": [0.0, 0.0, 0.0, 0.0, 0.0, 0.0], "moment_of_the_cell_muB": 0.0, "highest_filled_and_lowest_empty_level_on_the_mesh_from_the_vacuum_eV": [-4.1, -2.92], "binding_within_the_cluster_lifted_off_and_frozen_eV": 5.75, "binding_of_that_frozen_cluster_to_the_slab_eV": 15.86, "distance_to_its_periodic_image_ang": 4.3, "atoms_from_its_middle_ang": ["Bi -4.48 -0.40 0.02", "Bi -0.76 -1.63 -0.03", "Bi 5.08 2.25 0.03", "Bi -4.15 -3.54 -0.01", "Bi 2.12 -0.22 -0.02", "Bi 2.18 3.54 0.00"], "nearest_slab_atoms_ang": ["N 1.34 0.63 -1.87", "N -1.10 -2.85 -1.83", "N -5.36 -3.22 -1.83", "N -3.46 0.39 -1.78", "N 3.06 4.43 -1.83", "N 5.28 0.96 -1.77", "Si 4.74 4.18 -1.78", "Si -6.01 -1.64 -1.79", "Si 0.68 2.18 -1.78", "Si -2.18 -4.17 -1.77", "Si -1.74 0.29 -1.76", "Si 4.30 -0.45 -1.75", "Si -0.62 -2.04 -3.26", "Si 1.75 -0.27 -3.26", "Si -4.85 -4.06 -3.23", "Si -4.47 0.55 -3.19", "Si 2.08 4.40 -3.24", "Si 5.91 1.75 -3.18"]}, "heaped": {"shape": "three-dimensional", "raised_atoms": 1, "distances_between_neighbours_ang": [3.0, 3.02, 3.03, 3.18, 3.57, 3.74], "each_atom's_nearest_in_the_slab_ang": ["N 2.22", "N 2.24", "N 2.23", "N 3.97", "N 2.29", "N 2.19"], "heights_over_the_clean_slab's_highest_atom_but_H_ang": [1.59, 1.42, 1.44, 3.08, 1.57, 1.53], "largest_move_of_a_slab_atom_but_H_ang": 0.41, "bader_charge_e": 2.28, "atoms'_Hirshfeld_moments_muB": [0.0, 0.0, 0.0, 0.0, 0.0, 0.0], "moment_of_the_cell_muB": 0.0, "highest_filled_and_lowest_empty_level_on_the_mesh_from_the_vacuum_eV": [-4.61, -3.09], "binding_within_the_cluster_lifted_off_and_frozen_eV": 6.75, "binding_of_that_frozen_cluster_to_the_slab_eV": 13.2, "distance_to_its_periodic_image_ang": 5.8, "atoms_from_its_middle_ang": ["Bi -0.59 0.31 -0.19", "Bi -0.17 -4.05 -0.35", "Bi 3.43 -1.21 -0.33", "Bi 0.96 -1.78 1.31", "Bi -3.25 2.69 -0.20", "Bi -0.38 4.04 -0.24"], "nearest_slab_atoms_ang": ["N -1.06 4.88 -2.14", "N 0.61 0.74 -2.01", "N 2.94 -2.53 -2.06", "N -1.12 -2.89 -2.02", "N -3.61 1.33 -2.01", "Si 1.90 -3.89 -2.01", "Si -1.75 -1.33 -1.96", "Si 2.32 0.62 -1.97", "Si -4.36 4.45 -1.98", "Si 1.94 3.72 -2.02", "Si 3.47 -1.70 -3.47", "Si -0.72 -3.74 -3.47", "N 0.59 -6.74 -2.00", "Si -0.66 3.88 -3.50", "Si -0.34 0.89 -3.43", "Si -3.09 2.15 -3.46", "N 1.01 -3.92 -3.51", "N 5.43 0.95 -2.00"]}}, "states_in_HSE06+D3(BJ)": {"flat": {"moment_of_the_cell_muB": 0.0, "highest_filled_and_lowest_empty_level_on_the_mesh_from_the_vacuum_eV": [-4.2, -2.71]}, "heaped": {"moment_of_the_cell_muB": 0.0, "highest_filled_and_lowest_empty_level_on_the_mesh_from_the_vacuum_eV": [-4.76, -2.84]}, "clean slab": {"band_edges_from_the_vacuum_on_a_3x3_mesh_through_Gamma_eV": [-6.75, -3.02]}, "D3's_part_of_heaped_less_flat_which_can_jump_with_coordination_eV": 0.22}, "lone_adatom": {"binding_against_the_free_atom_eV": {"r²SCAN+rVV10": 2.83, "PBEsol": 3.08, "rev-vdW-DF2": 3.04, "HSE06+D3(BJ)": 3.04}, "in_r²SCAN+rVV10": {"each_atom's_nearest_in_the_slab_ang": ["N 2.28, N 2.44"], "heights_over_the_clean_slab's_highest_atom_but_H_ang": [1.07], "largest_move_of_a_slab_atom_but_H_ang": 0.38, "bader_charge_e": 0.99, "atoms'_Hirshfeld_moments_muB": [0.0], "moment_of_the_cell_muB": 1.0, "highest_filled_and_lowest_empty_level_on_the_mesh_from_the_vacuum_eV": [-5.02, -3.61]}}, "free_atom's_unpaired_electrons": {"r²SCAN+rVV10": 3.0, "PBEsol": 3.0, "rev-vdW-DF2": 3.0, "HSE06+D3(BJ)": 3.0}, "clean_slab_in_r²SCAN+rVV10": {"band_edges_from_the_vacuum_on_a_3x3_mesh_through_Gamma_eV": [-6.19, -3.34]}, "other_runs": "Those of the lone adatom, the clean slab and the other references are in this pair's record of two atoms, and each smaller cluster's in its own.", "notes_on_the_results": {"doubts": ["With 6 Bi a learned potential gave a lower structure that came too near its periodic image, such as an endless chain, so a larger cell may hold a lower and longer shape."]}, "run_times": ["relaxations with a learned potential, and not DFT, 5 runs (129 atoms): 1 to 33 s each on one shared H100.", "search for a cluster's structures on the learned potential PET-MAD-S v1.6.0 (129 atoms): 892 s on 8 vCPUs (Intel Xeon).", "search for a cluster's structures on the learned potential PET-OMat-S v1.0.0 (129 atoms): 416 s on 8 vCPUs (Intel Xeon).", "r²SCAN+rVV10 points of a first look at a cluster, in the DFT code, 4 runs (129 atoms): 11 to 15 s each on one H100.", "r²SCAN+rVV10 points of a first look at a cluster (first steps chosen on PET-MAD-S v1.6.0, corrected to them), in the DFT code, 5 runs (129 atoms): 20 to 30 s each on one H100.", "r²SCAN+rVV10 points of a first look at a cluster (first steps chosen on PET-OMat-S v1.0.0, corrected to them), in the DFT code, 10 runs (129 atoms): 18 to 33 s each on one H100.", "r²SCAN+rVV10 points that relax a cluster (first steps chosen on PET-MAD-S v1.6.0, corrected to them), in the DFT code (129 atoms): 15 s on one H100.", "r²SCAN+rVV10 points that relax a cluster (first steps chosen on PET-OMat-S v1.0.0, corrected to them), in the DFT code (129 atoms): 21 s on one H100.", "r²SCAN+rVV10 points that relax a cluster, in the DFT code (129 atoms): 14 s on one H100.", "r²SCAN+rVV10 points that relax a cluster, with the search for lower states (first steps chosen on PET-MAD-S v1.6.0, corrected to them), in the DFT code (129 atoms): 31 s on one H100.", "r²SCAN+rVV10 points that relax a cluster, with the search for lower states (first steps chosen on PET-OMat-S v1.0.0, corrected to them), in the DFT code (129 atoms): 33 s on one H100.", "PBEsol points that relax a cluster, with the search for lower states (first steps chosen on PET-MAD-S v1.6.0, corrected to them), in the DFT code (129 atoms): 37 s on one H100.", "rev-vdW-DF2 points that relax a cluster, with the search for lower states (first steps chosen on PET-MAD-S v1.6.0, corrected to them), in the DFT code (129 atoms): 29 s on one H100.", "HSE06+D3(BJ) single point of a cluster on its slab, with the search for lower states, in the DFT code, 2 runs (129 atoms): 40 to 44 s each on one H100.", "r²SCAN+rVV10 single points of a cluster lifted off its slab, with the search for lower states, in the DFT code, 2 runs (6 atoms): 18 to 22 s each on one H100.", "PBEsol points that relax a cluster, with the search for lower states (first steps chosen on PET-OMat-S v1.0.0, corrected to them), in the DFT code (129 atoms): 28 s on one H100.", "rev-vdW-DF2 points that relax a cluster, with the search for lower states (first steps chosen on PET-OMat-S v1.0.0, corrected to them), in the DFT code (129 atoms): 28 s on one H100."]}